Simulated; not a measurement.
{"property": "ideal tensile strength", "host": "C", "host_structure": "diamond-cubic", "load": "tension along [2 1 0]", "series": ["Ideal strengths of diamond-cubic C", "The ideal strength of diamond-cubic crystals in tension along [2 1 0]"], "definition": "The crystal is stretched along [2 1 0], which is z, with its atoms and the other five stresses relaxed. The x axis is along [0 0 1]. The ideal strength is the first peak of the true stress against the engineering strain, along a path that keeps the cell's periodicity and the symmetry that the load leaves. It is an upper bound for a crystal with no defects, and real ones usually fail far below it.", "method": "r²SCAN, PBEsol and RPBE each relaxed the crystal and followed its own path, in VASP 6.6.1 (a patched build), in a cell of 2 atoms with 21,952 k-points and Gaussian smearing of 0.1 eV. All values are from plane waves to 600 eV and the PAW dataset C_GW_new. Stresses were corrected for the basis's Pulay stress. An optimiser of ours relaxed whatever the load's symmetry leaves free, until what was left should change the stress by about 1% or 0.02 GPa, though a point, even the peak, can be some 6% high where the crystal is about to give way. The highest point was then nudged, within that symmetry, and relaxed again more tightly. A fall of under 2% or 0.03 GPa isn't counted as a peak. The peak is the highest calculated point, so its strain can be off by half a step, and its stress can be about 2% low. HSE06 is a single point at r²SCAN's peak, on 512 k-points. Its stress is the slope of its energy along that path, with r²SCAN's change to the finer mesh added, so it only estimates its own peak. The runs had no spin, and at the highest stress a start from parallel moments found no lower state. r²SCAN's path was tested near its highest stress, and further back if it was unstable there. The test took the phonons by finite displacements (Phonopy), at the 16 wavevectors of a supercell of 32 atoms with 192 k-points, and long waves in every direction from the elastic constants under that stress. It misses instabilities at other wavevectors, and any that has healed by that strain. Wavevectors are in the conventional cell's reciprocal vectors. Gaps are those on the k-mesh. There is no spin–orbit coupling, zero-point motion or temperature.", "known_errors": "On the cases calculated so far, the main method missed its check against published measurements, most of them taken from abstracts or at second hand: the limit in tension should be at least the strength of the best whiskers, nanowires and sheets, and was 2.4 times that at the median of 31 axes. But it was over 10% below in 5, mostly fcc metals along [1 1 0], whose measurements are themselves doubtful. Over all, the order was right in 84% of the pairs whose measurements differ by over 30%. In a sample of cases, a finer k-mesh with less smearing moved most peaks by under 1%, but several metals' by up to 7%. Where a curve pauses, the mesh can also decide whether that pause counts as the first peak, and so change the value severalfold. Single points in a second code, our DFT code, on the same structures gave most peak stresses within 2%, and all over 1 GPa within 6%. Where PBEsol's peak was estimated in the same way as HSE06's, as a test, it missed that functional's own by 1% at the median, but by over 10% in a few cases.", "peak_stress_GPa": {"r2SCAN": 129.6, "PBEsol": 130.1, "RPBE": 119.2, "HSE06": 143.4}, "agreement": "The methods span 24.2 GPa, or 19% of their mean size.", "strain_at_the_peak_percent": {"r2SCAN": 25.0, "PBEsol": 25.0, "RPBE": 22.5}, "how_the_path_ends": {"r2SCAN, PBEsol and RPBE": "The stress passes through a smooth peak."}, "earlier_instability": "In r²SCAN the path becomes unstable at about 19.9% strain and 126.8 GPa, which is 98% of its highest stress, by a long elastic wave that runs along about (1, 0, 0) in x, y and z and moves the atoms along (0, 0.1, -1). Beyond that the crystal would leave this path. It may fail there, or turn into a less symmetric form that carries more, which wasn't followed.", "peak_stress_over_modulus_under_this_load_r2SCAN": 0.112, "unstrained_crystal": {"space_group": "Fd-3m (227)", "conventional_cell_to_which_the_indices_refer": {"r2SCAN": {"a_ang": 3.558}, "PBEsol": {"a_ang": 3.554}, "RPBE": {"a_ang": 3.588}}, "modulus_under_this_load_from_the_elastic_constants_r2SCAN_GPa": 1156, "the_same_from_a_parabola_through_the_path's_first_three_points_r2SCAN_GPa": 1160, "structure_r2SCAN": {"cell_ang": [[1.779, -1.591, 0.796], [1.779, 0.796, 1.591], [0.0, -0.796, 2.387]], "atoms_ang": ["C 0.000 0.000 0.000", "C 0.890 -0.398 1.194"]}}, "path_r2SCAN": {"columns": ["strain_percent", "stress_GPa", "energy_meV_per_atom", "volume_change_percent", "strain_along_x_percent", "strain_along_y_percent", "the_C–C_bond_that_stretches_most_ang", "gap_eV"], "rows": ["0.0 | -0.04 | 0.0 | 0.0 | 0.0 | 0.0 | 1.541 | 4.36", "1.0 | 11.3 | 1.9 | 0.9 | -0.1 | 0.0 | 1.549 | 4.18", "2.5 | 27.2 | 12.0 | 2.2 | -0.2 | -0.1 | 1.562 | 3.9", "5.0 | 51.2 | 46.4 | 4.4 | -0.4 | -0.2 | 1.585 | 3.4", "7.5 | 71.8 | 100.2 | 6.6 | -0.6 | -0.2 | 1.609 | 2.84", "10.0 | 89.1 | 170.3 | 8.9 | -0.8 | -0.2 | 1.635 | 2.26", "12.5 | 103.1 | 253.9 | 11.2 | -0.9 | -0.2 | 1.662 | 1.75", "15.0 | 114.0 | 348.2 | 13.5 | -1.1 | -0.2 | 1.691 | 1.32", "17.5 | 121.9 | 450.4 | 15.8 | -1.2 | -0.2 | 1.721 | 0.92", "20.0 | 127.0 | 558.2 | 18.1 | -1.4 | -0.2 | 1.752 | 0.47", "22.5 | 129.6 | 669.2 | 20.5 | -1.5 | -0.1 | 1.784 | 0.0", "25.0 | 129.6 | 781.1 | 22.8 | -1.7 | -0.1 | 1.818 | 0.0", "27.5 | 127.1 | 891.8 | 25.1 | -1.8 | -0.1 | 1.853 | 0.0", "30.0 | 122.0 | 998.9 | 27.3 | -2.0 | -0.1 | 1.889 | 0.0"]}, "tests_of_stability_r2SCAN": {"columns": ["strain_percent", "lowest_phonon", "stiffness_of_the_softest_long_wave_GPa"], "rows": ["12.5 | 17.16 THz at q = (0, 0.5, -0.5) | 285.3", "17.5 | 13.97 THz at q = (0.5, 0.5, 0) | 127.3", "20.0 | 11.71 THz at q = (0.5, 0.5, 0) | -4.6"]}, "path_PBEsol_strain_percent_and_stress_GPa": "0.0 0.0; 1.0 10.9; 2.5 26.4; 5.0 49.8; 7.5 70.1; 10.0 87.4; 12.5 101.5; 15.0 112.7; 17.5 121.0; 20.0 126.7; 22.5 129.7; 25.0 130.1; 27.5 128.0; 30.0 123.6", "path_RPBE_strain_percent_and_stress_GPa": "0.0 0.01; 1.0 10.4; 2.5 25.2; 5.0 47.3; 7.5 66.4; 10.0 82.3; 12.5 95.2; 15.0 105.2; 17.5 112.4; 20.0 117.0; 22.5 119.2; 25.0 118.9; 27.5 116.2", "at_the_highest_stress_r2SCAN": {"space_group": "C2/c (15)", "stresses_xx_yy_zz_yz_xz_xy_GPa_tension_positive": [0.1, 0.03, 129.6, 0.01, 0.0, 0.0], "bonds_in_the_cell_with_their_lengths_unstrained_and_here_ang": ["2 C–C: 1.54 to 1.82", "2 C–C: 1.54 to 1.51"], "structure": {"cell_ang": [[1.75, -1.59, 1.097], [1.75, 0.795, 1.938], [0.0, -0.795, 3.035]], "atoms_ang": ["C -0.022 0.000 0.000", "C 0.897 -0.397 1.518"]}}, "gaps_there_on_HSE06's_mesh_eV": {"HSE06": 0.32, "r2SCAN": 0.0}, "run_times": ["r²SCAN relaxation of the crystal, in VASP (2 atoms): 60 s on 16 vCPUs (AMD EPYC).", "r²SCAN relaxations along the path, in VASP, 3 runs (2 atoms): 472 to 1,231 s each on 16 vCPUs (AMD EPYC).", "r²SCAN single point at the peak, and a trial of moments, in VASP (2 atoms): 667 s on 16 vCPUs (AMD EPYC).", "HSE06 single point at the peak, in VASP (2 atoms): 268 s on 32 vCPUs (Intel Xeon).", "r²SCAN single point at the peak, in VASP (2 atoms): 13 s on 16 vCPUs (AMD EPYC).", "r²SCAN phonons and stiffness of the unstrained crystal, in VASP (32 atoms): 606 s on 32 vCPUs (AMD EPYC).", "r²SCAN phonons and stiffness of the strained crystal, in VASP, 3 runs (32 atoms): 1,187 to 1,313 s each on 32 vCPUs (AMD EPYC).", "PBEsol relaxation of the crystal, in VASP (2 atoms): 18 s on 16 vCPUs (AMD EPYC).", "PBEsol relaxations along the path, in VASP (2 atoms): 859 s on 16 vCPUs (Intel Xeon).", "RPBE relaxation of the crystal, in VASP (2 atoms): 20 s on 16 vCPUs (AMD EPYC).", "RPBE relaxations along the path, in VASP (2 atoms): 962 s on 16 vCPUs (AMD EPYC)."]}